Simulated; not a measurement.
{"formula": "Mg3Au4Ga7", "space_group": "C2/m", "property": "orbital make-up of the electronic states", "method": {"name": "r²SCAN, with Löwdin's projections of the states", "program": "our DFT code", "known_error": "In our tests on 61 crystals, our DFT code and VASP agreed within 0.05 eV on a centre and 1 point on a share nine times in ten, but another choice of orbitals often changes a share by 10 to 60% of itself, and typically moves a centre by 0.1 eV, or by 0.3 for an early metal's d and 0.7 for a metal's p."}, "notes": ["Our DFT code projects the states on free atoms' orbitals, made orthogonal by Löwdin's method, and our own script averages over energy, so counts and shares are approximate.", "A shell's centre is the mean energy of the middle 80% of its filled states, over all its element's atoms, and its marks are the means around their 10% and 90% points. Its count includes its share of the bonds, so a formally empty shell has one too.", "Energies are from the Fermi level, and states are counted down to −12 eV, or −17 for Ga 4s and Ga 4p. A shell may have gaps between its marks, so its centre is a mean and needn't be a level. Weight in a distant band can pull a mark far out, and the centre too.", "Densities of states are of both spins, and are converged to about 5%, except beside narrow peaks and in dips. Those at the Fermi level are averaged over about 0.1 eV, so beside a steep edge they take in its tail.", "The rest of the states lies in shells that aren't named, such as most elements' outer s, or in no orbital, as between the atoms. Most metals' empty p shells aren't projected on, so their neighbours' counts and shares take in part of that weight.", "These states are calculated without spin–orbit coupling, which would split Au 5d."], "values": {"filled_shells": {"Au 5d": {"electrons_per_atom": 9.6, "centre_eV": -5.58, "lower_mark_eV": -6.7, "upper_mark_eV": -4.2}, "Ga 4s": {"electrons_per_atom": 1.3, "centre_eV": -6.46, "lower_mark_eV": -10.2, "upper_mark_eV": -1.4}, "Ga 4p": {"electrons_per_atom": 2.4, "centre_eV": -4.03, "lower_mark_eV": -8.6, "upper_mark_eV": -0.7}}, "states_at_the_fermi_level_per_eV_per_atom": 0.29, "mean_states_per_eV_per_atom_in_ranges_from_the_fermi_level": {"−1.5 to 0 eV": 0.32, "−0.3 to 0 eV": 0.29, "0 to 0.3 eV": 0.3, "0 to 1.5 eV": 0.3}, "shares_at_the_fermi_level_percent": {"Ga 4p": 54, "Ga 4s": 15, "Au 5d": 7, "the rest": 24}, "states_at_the_fermi_level_per_eV_per_atom_of_its_element": {"Au 5d": 0.068, "Ga 4s": 0.087, "Ga 4p": 0.31}}, "structure": {"cell": {"a": 15.154, "b": 3.995, "c": 10.062, "beta": 123.46}, "sites": [["Mg", "2a", 0, 0, 0], ["Mg", "4i", 0.3081, 0, 0.3047], ["Au", "4i", 0.1161, 0, 0.8165], ["Au", "4i", 0.3469, 0, 0.7616], ["Ga", "2c", 0, 0, 0.5], ["Ga", "4i", 0.1713, 0, 0.443], ["Ga", "4i", 0.3265, 0, 0.9913], ["Ga", "4i", 0.4787, 0, 0.6706]], "relaxed_in": "r²SCAN", "starting_structure": "a guess, made by putting other elements into a known structure and scaling its cell"}, "ground_state": {"method": "r²SCAN", "program": "our DFT code", "energy_above_hull_meV_per_atom": 87, "magnetic_order": "none"}, "notes_on_the_results": {"notes": ["Within 1.5 eV of the Fermi level the density of states, per eV and atom and averaged over about 0.1 eV, is highest (0.36) at −1.35 eV. Within 1.5 eV of the Fermi level it is lowest (0.28) at +0.40 eV."]}, "run_times": {"this_property": ["Our DFT code, r²SCAN single point with density of states (14 atoms, 10×10×10 k-mesh, 18×18×18 k-mesh for the density of states): 3.5 min on 16 vCPUs (AMD EPYC)."]}}